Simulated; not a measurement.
{"formula": "ScB12C2", "space_group": "Imma", "property": "magnetic ground state among collinear orders", "method": {"name": "r²SCAN", "program": "dft", "known_error": "On metals with no moment on V to Ni or in an f shell in our tests, it told rightly whether a magnet has a net moment or is an antiferromagnet in 4 of 7, gave moments to 7 of 18 that have no magnetic order, and made weak magnets' moments several times too large. Its competing phases and elements may have used any of our builds. Put on one zero, their energies agreed within 0.13 meV per atom in nine of ten, but about one magnetic run in fifty ended in another state."}, "notes": ["The moments are spins alone, and a site's is that within a sphere whose radius is about 0.4 of its atom's shortest bond."], "caution": "Some of these results are doubtful; see the notes after them.", "values": {"magnetic_order": "antiferromagnetic", "kind_of_order_is_decided_in_this_method": true, "net_moment_μB_per_formula_unit": 0.0, "site_moments_μB": {"Sc": [0.27, -0.27]}, "list_of_orders": [{"order": "the ground state's order (spins opposed in none of the Sc–Sc pairs at 3.21 Å and all at 5.48 Å)", "energy_meV_per_magnetic_atom": -11.8}, {"order": "spins opposed in half of the Sc–Sc pairs at 3.21 Å and none at 5.48 Å (0.2 μB on Sc)", "energy_meV_per_magnetic_atom": -7.0}, {"order": "spins opposed in none of the Sc–Sc pairs at 3.21 Å and half at 5.48 Å", "energy_meV_per_magnetic_atom": -2.5}, {"order": "parallel spins", "energy_meV_per_magnetic_atom": 0}]}, "structure": {"cell": {"a": 5.579, "b": 9.894, "c": 7.922}, "sites": [["Sc", "4e", 0, 0.25, 0.1494], ["B", "8h", 0, 0.0966, 0.6787], ["B", "8h", 0, 0.1672, 0.4732], ["B", "16j", 0.1632, 0.0608, 0.3396], ["B", "16j", 0.2388, 0.0858, 0.948], ["C", "8h", 0, 0.1632, 0.869]], "relaxed_in": "r²SCAN", "starting_structure": "a guess, made by putting other elements into another crystal's structure, and relaxing or resizing it with learned potentials"}, "ground_state": {"method": "r²SCAN", "program": "dft", "energy_above_hull_meV_per_atom": 5}, "notes_on_the_results": {"notes": ["By their coarse meshes of k-points, the list's energies can be several meV off.", "Spins are parallel out to 3.21 Å, and opposed in all of the Sc–Sc pairs at 5.48 Å and in none at 5.58 Å. The spins form alternating (010) layers, 4.9 Å apart. DFT often gives a metal weak moments that the real one lacks, so this one's may not be real.", "This is the lowest state found from ten collinear starts. The list's distances and energies, per Sc, are from rougher runs with fewer k-points, on the structure relaxed from parallel spins. With the two compared states relaxed and with the full k-points, this state lies 10.4 meV per Sc below parallel spins. The list leaves out further states, from +0.6 up.", "The ground state's Fermi level lies about 1.5 eV above a gap of about 0.8 eV, with 4 electrons between them for every 60 atoms."]}}